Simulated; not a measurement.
{"property": "nucleation of a metal on a surface: a small cluster, flat against heaped", "metal": "Nb", "atoms": 4, "substrate": "Ag(111)", "series": ["Nb clusters on Ag(111), by the number of atoms", "Clusters of 4 atoms on Ag(111), by the metal", "Clusters of 4 Nb atoms, by the substrate"], "slab": "The slab was cut from the bulk crystal, and its lowest 32 atoms are held. Its cell has 64 atoms.", "method": "Plane-wave PAW DFT, with a dipole correction, a 3×3 k-mesh and 0.15 eV of Gaussian smearing, from which the energies are extrapolated to none. r²SCAN+rVV10 (cutoff 450 eV) chose the structures. RPBE (420 eV) and PBEsol (420 eV) relaxed those again wherever they give a value, with no wider search. Each of these has its own lattice constant. In the DFT code each final energy had a search for lower electronic states with collinear spins, which doesn't try every magnetic order. There is no spin–orbit, zero-point or thermal term, and no vibrations were calculated. The free atom is in each method's lowest state, which needn't be the real atom's.", "search": "The learned potentials PET-MAD-S v1.6.0 and PET-OMat-S v1.0.0 (with D3) relaxed 200 random, grown and altered starts, and any that split or came within 4.3 Å of its periodic image was dropped. r²SCAN+rVV10 at 450 eV on a 2×2 k-mesh shifted off Γ began to relax 11 of their low structures, and went on with 6, of which 3 had the full settings. A potential also chose some of the relaxations' steps, but every structure here ends on DFT's own forces (at most 0.06 eV/Å, or 0.08 in the other relaxed methods).", "definitions": "A cluster is heaped if an atom sits on top of others, or stands over 1.2 Å above one and clearly further from the slab, so an upright one counts. Any other is called flat, and can be tilted, puckered or even three-dimensional. Either may be a saddle. One under which a bond of the slab has parted counts apart, as reacted. Reactions, alloying and defects weren't searched for. But for their difference, the energies are of the lower of flat and heaped, and a positive binding is a gain.", "known_errors": "This method missed our own marks against measurements. In r²SCAN+rVV10, dimers' binding on metals had a median error of 47% (0.09 eV; always guessing the measured median gives 34%), too strong in 6 of 14, with the right sign in 10 of 11 changes over 0.1 eV. Lone atoms' binding, nearly all on metals, had a median error of 26% (0.53 eV; always guessing the measured median gives 15%), too strong in 21 of 26, with the right sign in 48 of 62 changes over 0.1 eV. Whether the flat cluster of six is the lower gave the observed wetting in 50 of 59 pairs, and wrongly said 'wets' in 9 and 'does not wet' in 0, while guessing that metals alone are wetted gets 50. No nitride, silica or passivated face was among these. A search of twice the effort from another seed, on 25 random pairs of this sort, ended over 0.1 eV lower for 8 of 129 structures and as much higher for 1 (by at most 1.2 eV, or 11% of that one's binding against free atoms). It found 6 forms that the first hadn't, and missed 3. With a denser mesh (and a metal one layer thicker) or a wider sheet, the binding per atom of 12 clusters of four against free atoms moved by at most 0.09 eV (2%). Heaped less flat moved by at most 0.11 eV (10% of its mean size), but for one case whose new search missed the lowest heap, by 2.0 eV.", "doubts": ["Some of these results are doubtful; see the notes after them."], "energies_eV": {"heaped less flat, for the whole cluster (positive if flat is lower)": {"r²SCAN+rVV10": 0.89, "RPBE": 0.49, "PBEsol": 0.97}, "binding per atom, against lone adatoms": {"r²SCAN+rVV10": 2.12, "RPBE": 2.26, "PBEsol": 2.57}, "binding of the last atom, against a lone adatom": {"r²SCAN+rVV10": 3.04, "RPBE": 3.09, "PBEsol": 3.5}, "energy per atom over the bulk metal": {"r²SCAN+rVV10": 2.08, "RPBE": 1.97, "PBEsol": 2.04}, "binding per atom, against free atoms": {"r²SCAN+rVV10": 4.68, "RPBE": 4.41, "PBEsol": 5.66}, "binding against two clusters, of 2 and 2 atoms": {"r²SCAN+rVV10": 2.75, "RPBE": 2.65, "PBEsol": 2.84}}, "agreement_on_the_sign": {"heaped less flat, for the whole cluster (positive if flat is lower)": "all 3 methods agree", "binding per atom, against lone adatoms": "all 3 methods agree"}, "structures_in_r²SCAN+rVV10": {"surface_cell_ang": [[11.53, 0.0], [5.77, 9.99]], "flat": {"shape": "planar", "raised_atoms": 0, "distances_between_neighbours_ang": [2.37, 2.37, 2.4, 2.4, 2.68], "each_atom's_nearest_in_the_slab_ang": ["Ag 2.93, Ag 2.95, Ag 3.01", "Ag 2.78, Ag 2.79, Ag 3.13", "Ag 2.94, Ag 2.95, Ag 3.00", "Ag 2.76, Ag 2.90, Ag 2.91"], "heights_over_the_clean_slab's_highest_atom_but_H_ang": [2.37, 2.27, 2.38, 2.26], "largest_move_of_a_slab_atom_but_H_ang": 0.19, "bader_charge_e": 1.27, "atoms'_Hirshfeld_moments_muB": [0.0, 0.2, 0.0, 0.6], "moment_of_the_cell_muB": 0.9, "work_function_eV": 3.55, "binding_within_the_cluster_lifted_off_and_frozen_eV": 11.66, "binding_of_that_frozen_cluster_to_the_slab_eV": 7.05, "distance_to_its_periodic_image_ang": 8.3, "atoms_from_its_middle_ang": ["Nb -0.67 -1.16 0.05", "Nb 1.69 -1.00 -0.05", "Nb 0.69 1.15 0.06", "Nb -1.71 1.00 -0.06"], "nearest_slab_atoms_ang": ["Ag -0.56 0.31 -2.48", "Ag 0.76 -2.25 -2.36", "Ag 2.32 0.45 -2.35", "Ag -2.07 2.87 -2.26", "Ag -3.52 0.35 -2.25", "Ag 0.76 2.93 -2.29", "Ag -2.16 -2.14 -2.29", "Ag 3.63 -2.10 -2.26"]}, "heaped": {"shape": "three-dimensional", "raised_atoms": 1, "distances_between_neighbours_ang": [2.52, 2.52, 2.52, 2.58, 2.58, 2.58], "each_atom's_nearest_in_the_slab_ang": ["Ag 2.81, Ag 2.89, Ag 3.17, Ag 3.18", "Ag 2.81, Ag 2.89, Ag 3.17, Ag 3.18", "Ag 4.51", "Ag 2.81, Ag 2.89, Ag 3.17, Ag 3.18"], "heights_over_the_clean_slab's_highest_atom_but_H_ang": [2.27, 2.27, 4.3, 2.27], "largest_move_of_a_slab_atom_but_H_ang": 0.25, "bader_charge_e": 1.13, "atoms'_Hirshfeld_moments_muB": [0.0, 0.0, 0.0, 0.0], "moment_of_the_cell_muB": 0.0, "work_function_eV": 3.61, "binding_within_the_cluster_lifted_off_and_frozen_eV": 12.01, "binding_of_that_frozen_cluster_to_the_slab_eV": 5.81, "distance_to_its_periodic_image_ang": 9.4, "atoms_from_its_middle_ang": ["Nb 1.49 0.01 -0.51", "Nb -0.73 -1.30 -0.51", "Nb 0.00 0.00 1.53", "Nb -0.76 1.28 -0.51"], "nearest_slab_atoms_ang": ["Ag -1.48 2.59 -2.89", "Ag -1.50 -2.58 -2.89", "Ag 2.98 -0.01 -2.89", "Ag 0.00 0.00 -2.98", "Ag 1.41 -2.44 -2.54", "Ag -2.82 0.00 -2.54", "Ag 1.41 2.44 -2.54"]}}, "lone_adatom": {"binding_against_the_free_atom_eV": {"r²SCAN+rVV10": 2.56, "RPBE": 2.15, "PBEsol": 3.09}, "in_r²SCAN+rVV10": {"each_atom's_nearest_in_the_slab_ang": ["Ag 2.78, Ag 2.78, Ag 2.78"], "heights_over_the_clean_slab's_highest_atom_but_H_ang": [2.13], "largest_move_of_a_slab_atom_but_H_ang": 0.08, "bader_charge_e": 0.55, "atoms'_Hirshfeld_moments_muB": [3.5], "moment_of_the_cell_muB": 4.3, "work_function_eV": 3.85}}, "free_atom's_unpaired_electrons": {"r²SCAN+rVV10": 5.0, "RPBE": 5.0, "PBEsol": 5.0}, "bulk_metal_cohesive_energy_eV": {"r²SCAN+rVV10": 6.76, "RPBE": 6.39, "PBEsol": 7.7}, "clean_slab_in_r²SCAN+rVV10": {"work_function_eV": 4.53}, "other_runs": "Those of the lone adatom, the clean slab and the other references are in this pair's record of two atoms, and each smaller cluster's in its own.", "notes_on_the_results": {"doubts": ["The program questioned the state or energy of the free atom in PBEsol (fractionally_occupied_shell)."]}, "run_times": ["search for a cluster's structures on the learned potential PET-MAD-S v1.6.0 (68 atoms): 539 s on 8 vCPUs (AMD EPYC).", "search for a cluster's structures on the learned potential PET-OMat-S v1.0.0 (68 atoms): 241 s on 8 vCPUs (AMD EPYC).", "r²SCAN+rVV10 points of a first look at a cluster (first steps chosen on PET-MAD-S v1.6.0, corrected to them), in the DFT code, 4 runs (68 atoms): 18 to 21 s each on one H100.", "r²SCAN+rVV10 points of a first look at a cluster (first steps chosen on PET-OMat-S v1.0.0, corrected to them), in the DFT code, 7 runs (68 atoms): 16 to 17 s each on one H100.", "r²SCAN+rVV10 points that relax a cluster (first steps chosen on PET-MAD-S v1.6.0, corrected to them), in the DFT code, 2 runs (68 atoms): 23 to 24 s each on one H100.", "r²SCAN+rVV10 points that relax a cluster, with the search for lower states (first steps chosen on PET-MAD-S v1.6.0, corrected to them), in the DFT code, 3 runs (68 atoms): 67 to 113 s each on one H100.", "RPBE points that relax a cluster, with the search for lower states (first steps chosen on PET-MAD-S v1.6.0, corrected to them), in the DFT code, 2 runs (68 atoms): 32 to 41 s each on one H100.", "PBEsol points that relax a cluster, with the search for lower states (first steps chosen on PET-MAD-S v1.6.0, corrected to them), in the DFT code, 2 runs (68 atoms): 33 to 36 s each on one H100.", "r²SCAN+rVV10 single points of a cluster lifted off its slab, with the search for lower states, in the DFT code, 2 runs (4 atoms): 12 s each on one H100."]}